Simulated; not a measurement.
{"series": "Adsorption of the chlorosilanes on bare α-Al₂O₃(0001), beyond DFT", "what_changes": "the number of Cl", "about": "These values are gathered from the members' own records, and the series may have further members that aren't given here. A pair of members is compared in the methods that have both. The methods disagree on it if two put it in opposite orders, each by more than any stated margin, and it's otherwise too close to tell if one is within that margin. Signs are counted likewise. A percentage is null where the mean size is within the margin. Agreement between methods doesn't show that they're right.", "quantities": [{"quantity": "adsorption energy, in eV", "methods_and_checks": ["Plane-wave PAW DFT, with one adsorbate in a periodic slab's cell. A learned potential proposed the poses, r²SCAN+rVV10 relaxed the best, and the other functionals took its lowest structure, which they relaxed again on metals and left as it was elsewhere, so another form may be lower in them. Each value is for the lowest structure found in which the adsorbate stays whole, counted from the clean slab and the free adsorbate, and is negative for binding. A member that reacted in every start, or in effect in its lowest structure, is missing. Reactions weren't searched for and no barrier was calculated, so a member with no remark on a lower product may be only metastable too. Members can also differ in their cell, as each one's coverage shows, and unlike surfaces in their slab's thickness and in how fully they're ended. The methods beyond DFT are single points on r²SCAN+rVV10's structures. The RPA takes the whole slab and PBEsol's orbitals, and rSE adds renormalised single excitations. A CCSD(T)-corrected value is RPA+rSE's on the slab, or failing that r²SCAN+rVV10's, plus CCSD(T)'s difference from it on a capped cluster."], "members": [{"member": "SiH4", "note": "0.7 per nm²; H partly bonded to the surface's Al at 1.88 Å; the search also met a lower product of a reaction, at -1.11 eV in r²SCAN+rVV10; in r²SCAN+rVV10 its class is unchecked against measurements; in RPA+rSE its class is unchecked against measurements", "RPA+rSE": -0.52, "RPA": -0.38, "r²SCAN+rVV10": -0.54, "rev-vdW-DF2": -0.48, "RPBE-D3": -0.49, "HSE06-D3": -0.64, "ωB97M-V": -0.53}, {"member": "SiH2Cl2", "note": "0.7 per nm²; Si bonded to the surface's O at 1.70 Å; the search also met a lower product of a reaction, at -3.14 eV in r²SCAN+rVV10; in r²SCAN+rVV10 its class is unchecked against measurements; in RPA+rSE its class is unchecked against measurements", "RPA+rSE": -0.99, "RPA": -0.78, "r²SCAN+rVV10": -1.19, "rev-vdW-DF2": -1.02, "RPBE-D3": -1.08, "HSE06-D3": -1.3, "ωB97M-V": -1.09}, {"member": "SiCl4", "note": "0.7 per nm²; Cl bonded to the surface's Al at 2.48 Å; the search also met a lower product of a reaction, at -2.23 eV in r²SCAN+rVV10; in r²SCAN+rVV10 its class is unchecked against measurements; in RPA+rSE its class is unchecked against measurements", "RPA+rSE": -0.66, "RPA": -0.49, "r²SCAN+rVV10": -0.71, "rev-vdW-DF2": -0.61, "RPBE-D3": -0.64, "HSE06-D3": -0.9, "ωB97M-V": -0.74}], "agreement": {"margin": 0.05, "all methods": {"on_each_member's_sign": {"agree": 3, "disagree": 0}, "on_each_pair's_order": {"agree": 3, "disagree": 0}}, "RPA against RPA+rSE": {"on_each_member's_sign": {"agree": 3, "disagree": 0}, "on_each_pair's_order": {"agree": 3, "disagree": 0}, "mean_difference": 0.173, "mean_absolute_difference_as_percent_of_the_mean_size": 24.0, "mean_absolute_difference_in_changes_between_members_as_percent_of_their_mean_size": 14.9}, "r²SCAN+rVV10 against RPA+rSE": {"on_each_member's_sign": {"agree": 3, "disagree": 0}, "on_each_pair's_order": {"agree": 3, "disagree": 0}, "mean_difference": -0.09, "mean_absolute_difference_as_percent_of_the_mean_size": 12.4, "mean_absolute_difference_in_changes_between_members_as_percent_of_their_mean_size": 38.3}, "rev-vdW-DF2 against RPA+rSE": {"on_each_member's_sign": {"agree": 3, "disagree": 0}, "on_each_pair's_order": {"agree": 3, "disagree": 0}, "mean_difference": 0.02, "mean_absolute_difference_as_percent_of_the_mean_size": 5.5, "mean_absolute_difference_in_changes_between_members_as_percent_of_their_mean_size": 17.0}, "RPBE-D3 against RPA+rSE": {"on_each_member's_sign": {"agree": 3, "disagree": 0}, "on_each_pair's_order": {"agree": 3, "disagree": 0}, "mean_difference": -0.0133, "mean_absolute_difference_as_percent_of_the_mean_size": 6.5, "mean_absolute_difference_in_changes_between_members_as_percent_of_their_mean_size": 25.5}, "HSE06-D3 against RPA+rSE": {"on_each_member's_sign": {"agree": 3, "disagree": 0}, "on_each_pair's_order": {"agree": 3, "disagree": 0}, "mean_difference": -0.223, "mean_absolute_difference_as_percent_of_the_mean_size": 30.9, "mean_absolute_difference_in_changes_between_members_as_percent_of_their_mean_size": 40.4}, "ωB97M-V against RPA+rSE": {"on_each_member's_sign": {"agree": 3, "disagree": 0}, "on_each_pair's_order": {"agree": 3, "disagree": 0}, "mean_difference": -0.0633, "mean_absolute_difference_as_percent_of_the_mean_size": 8.8, "mean_absolute_difference_in_changes_between_members_as_percent_of_their_mean_size": 19.1}}}]}